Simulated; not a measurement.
{"reaction": "Cu(P(CH3)3)Cp + OH → Cu(P(CH2)(CH3)2)Cp + H2O", "what": "Abstraction in the gas: OH takes H from C.", "abbreviations": {"Cp": "cyclopentadienyl, C5H5"}, "about": "One reaction of two uncharged molecules in the gas. The first is a precursor for atomic layer or chemical vapour deposition, a fragment of one or the product of its earlier exchanges, and the other a co-reactant, etchant, by-product or radical that it may meet. Such reactions run where doses overlap, and are only analogues of those on a surface. The reaction was listed by rule, so the same pair may react faster in another way, and its molecules may never have been made. Each is taken as a monomer, though some, such as BH3 and many of Al's, dimerise. Formulas show which atoms are joined, and no multiple bonds.", "method": {"program": "PySCF 2.15.1, in Gaussian basis sets with density fitting. Elements beyond Kr have scalar-relativistic core potentials, and lighter ones no relativity.", "search": "The learned potential OrbMol-v2 searched each molecule's shapes, conformers and spins. It sought the path from random guesses with the bonds half made, and by drawing the free molecules together, and followed each saddle down on both sides. Isomers of one complex are taken to interconvert freely.", "structures": "The lowest few forms of each molecule and the lowest path's saddles were relaxed in ωB97X-D3(BJ), in def2-TZVP with def2-SVP on C and H. So were that path's intermediates, and the reactants' complex and the deepest one where the potential binds them by over 34 kJ/mol, in one whole spin. That functional also gave the harmonic vibrations (by finite differences), the dipoles, the Mayer bond orders and the Hirshfeld charges, whose free atoms are spherical, spin-restricted Hartree–Fock ones.", "energies": "Single points on those structures in def2-TZVPD, with no counterpoise correction. ωB97M-V is the main method, and each molecule has the spin that is lowest in it. Open shells are unrestricted, and so is a singlet saddle, pair's complex or molecule with a partly filled d shell, where ωB97X-D3(BJ) finds that lower. Those states were tested for stability only in that functional, from which the others start. The d⁰ molecules of Cr, Ru and Os were tested too, unless a doubt says otherwise, but are taken as open shells only where all four functionals prefer that by 8 kJ/mol or more, since exact exchange favours it. Other singlet molecules are restricted and untested. r²SCAN has no exact exchange, and usually puts barriers too low. Spin–orbit coupling is left out, but for the levels of free O, OH and halogen atoms, which are from separate first-order PBE0 runs in our DFT code.", "thermal_terms": "Ideal gases at 1 bar, of rigid rotors with unscaled harmonic vibrations, each in one conformer. The entropy of modes under about 100 cm⁻¹ is damped by Grimme's formula. All the methods share these terms.", "rates": "Transition-state theory from the free reactants over each saddle, with Eckart's tunnelling. That is in series with their meeting, as hard spheres 5 Å across, and with the products' parting, by detailed balance with such a meeting (or for a single product, with its falling apart at kT/h). They're forward rates, in the limit of high pressure, with any complex in a steady state. An error of 10 kJ/mol changes one eightfold at 300 °C. The shared entropies' error can be tenfold too, and isn't in the spread."}, "known_errors": ["Against measurements on small molecules, ωB97M-V missed three of our five marks. Its reaction enthalpies are off by 7 kJ/mol on average (8%) in 27 cases with no transition metal, which passed, and by 20 (24%) in 14 with one, which missed. Its 16 rates of abstraction are off threefold on average, which passed. Its 12 other rates are off twentyfold, and their changes between like cases by 106%, which missed. The worst are its only two of transition metals: Ti(NMe2)4 with NH3 is ten million times too slow, for no known reason, and Fe(CO)4 with H2, which changes spin, 20,000 times too fast. Its 20 activation energies are off by 7 kJ/mol (42%), which missed. In that order CCSD(T), which lacks that Ti case, is off by 6%, 16%, elevenfold, eightfold and 21%. Four more cases have no calculated rate. Nearly all the rates are of silanes and germanes, and none is of Mo, W, Ru, Rh or Ir, nor of an exchange between centres, a silylation, an addition to an oxo or a transfer of O.", "In 47 random cases with a rate, most of them small, a separate search from other random starts gave one over ten times higher in 1 (2%), by 300,000 times, and over ten times lower in 2.", "DFT refines only the potential's lowest saddle for a stage, unless that fails. "], "molecules": {"Cu(P(CH3)3)Cp": {"spin": "singlet", "reacting_bonds": ["C–H 1.10 Å, order 0.94"], "charges_e": ["Cu +0.28", "C -0.17"], "dipole_D": 5.79, "symmetry_number": 1}, "OH": {"spin": "doublet", "dipole_D": 1.75, "symmetry_number": 1}, "Cu(P(CH2)(CH3)2)Cp": {"spin": "doublet", "charges_e": ["Cu +0.28"], "dipole_D": 5.28, "symmetry_number": 1}, "H2O": {"spin": "singlet", "reacting_bonds": ["O–H 0.96 Å, order 1.00"], "dipole_D": 2.05, "symmetry_number": 2}}, "reaction_enthalpy_at_298_K_kJ_mol": {"ωB97M-V": -68.0, "PW6B95-D3(BJ)": -72.9, "PBE0-D3(BJ)": -73.4, "r²SCAN-D4": -82.7, "range": "14.7 kJ/mol, 20% of their mean size", "signs": "agree"}, "of_which_zero_point_kJ_mol": -3.5, "reaction_entropy_at_298_K_J_mol_K": 20.4, "ωB97M-V_reaction_free_energy_at_1_bar_kJ_mol": {"100 °C": -75.6, "200 °C": -77.8, "300 °C": -80.0, "400 °C": -82.2}, "paths": [{"whole_spin": "doublet", "tries": 336, "path": "The lowest found. A lower one may exist.", "stages": [{"saddle_between": "the reactants' complex and the products' complex, by descents on the potential, whose saddle is like this one", "imaginary_mode_cm-1": "252i", "enthalpy_over_the_free_reactants_at_298_K_kJ_mol": {"ωB97M-V": -46.0, "PW6B95-D3(BJ)": -63.5, "PBE0-D3(BJ)": -66.1, "r²SCAN-D4": -82.9, "range": "36.9 kJ/mol, 57% of their mean size", "signs": "agree"}, "of_which_zero_point_kJ_mol": 1.8, "entropy_at_298_K_J_mol_K": -131.2, "parting": ["C–H 1.97 Å, order 0.21"], "forming": ["O–H 1.00 Å, order 0.85"], "other_bonds_between_the_two": ["Cu–O 2.20 Å, order 0.31"], "charge_on_the_first_reactants_atoms_e": 0.11, "spin_on_them": 0.96, "structure_Å": "Cu 0.00 0.00 0.00; C 1.83 0.65 -2.63; H 2.12 1.68 -2.84; H 2.48 -0.16 -2.97; H 2.26 0.68 -0.71; P 0.21 0.30 -2.20; C -0.38 -1.19 -3.07; H -0.39 -1.04 -4.15; H 0.30 -2.03 -2.83; H -1.38 -1.45 -2.71; C -0.89 1.64 -2.74; H -0.53 2.58 -2.30; H -1.91 1.45 -2.37; H -0.89 1.73 -3.84; C -0.47 -1.22 1.88; H 0.27 -1.79 2.44; C -1.25 -1.70 0.80; H -1.23 -2.71 0.39; C -2.11 -0.64 0.37; H -2.86 -0.71 -0.42; C -1.85 0.50 1.19; H -2.36 1.46 1.13; C -0.84 0.14 2.12; H -0.42 0.79 2.89; O 2.07 0.69 0.27; H 2.65 0.03 0.68"}], "lowest_complexes_found": [{"what": "the reactants' complex", "enthalpy_over_the_free_reactants_at_298_K_kJ_mol": {"ωB97M-V": -164.6, "PW6B95-D3(BJ)": -169.6, "PBE0-D3(BJ)": -168.7, "r²SCAN-D4": -182.6, "range": "18.0 kJ/mol, 11% of their mean size", "signs": "agree"}, "entropy_at_298_K_J_mol_K": -133.1, "parting": ["C–H 1.10 Å, order 0.93"], "forming": ["O–H 2.59 Å, order 0.00"], "other_bonds_between_the_two": ["Cu–O 1.88 Å, order 0.87"], "charge_on_the_first_reactants_atoms_e": 0.41, "spin_on_them": 0.87}]}], "rates": {"°C": [100, 200, 300, 400], "log10_rate_constant_cm3_per_molecule_and_s": {"ωB97M-V": [-9.3, -9.2, -9.3, -9.5], "PW6B95-D3(BJ)": [-9.3, -9.2, -9.2, -9.2], "PBE0-D3(BJ)": [-9.3, -9.2, -9.2, -9.1], "r²SCAN-D4": [-9.3, -9.2, -9.2, -9.1], "range": [0.0, 0.0, 0.1, 0.4]}, "ωB97M-V_log10_chance_per_collision": [0.0, 0.0, -0.2, -0.4], "ωB97M-V_limited_at_300_°C_by": "the reactants' meeting, so this is only a ceiling, and the need to line up can make the real rate far lower", "ωB97M-V_tunnelling_factor_at_the_highest_saddle": [1.0, 1.0, 1.0, 1.0]}, "doubts": ["Some of these results are doubtful; see the notes after them."], "notes_on_the_results": {"doubts": ["Its highest saddle lies below the free reactants in electronic energy, where transition-state theory overstates the rate. No barrier was sought on the way into the complex before it."]}, "run_times": ["search over shapes, conformers and spins, with the learned potential OrbMol-v2, 4 runs (2 to 24 atoms): 9 to 91 s each on 4 vCPUs (AMD EPYC, Intel Xeon).", "ωB97X-D3(BJ) relaxations and vibrations, and single points in four functionals, in PySCF, 2 runs (23 to 24 atoms): 1,854 to 3,212 s each on 8 vCPUs (AMD EPYC).", "ωB97X-D3(BJ) relaxations and vibrations, and single points in four functionals, in PySCF, 2 runs (2 to 3 atoms): 7 to 18 s each on 4 vCPUs (AMD EPYC).", "search for a reaction's path, with the learned potential OrbMol-v2, 2 runs (26 atoms): 1,358 to 1,902 s each on 16 vCPUs (AMD EPYC).", "ωB97X-D3(BJ) saddle search and vibrations, and single points in four functionals, in PySCF (26 atoms): 3,480 s on 16 vCPUs (AMD EPYC).", "ωB97X-D3(BJ) relaxation of a complex, its vibrations, and single points in four functionals, in PySCF (26 atoms): 3,570 s on 16 vCPUs (AMD EPYC)."]}